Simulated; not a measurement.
{"series": "Adsorption of the chlorosilanes on fluorinated β-Ga₂O₃(010), with 2.9 terminal F and 8.7 bridging F per nm²", "what_changes": "the number of Cl", "about": "These values are gathered from the members' own records, and the series may have further members that aren't given here. A pair of members is compared in the methods that have both. The methods disagree on it if two put it in opposite orders, each by more than any stated margin, and it's otherwise too close to tell if one is within that margin. Signs are counted likewise. A percentage is null where the mean size is within the margin. Agreement between methods doesn't show that they're right.", "quantities": [{"quantity": "adsorption energy, in eV", "methods_and_checks": ["Plane-wave PAW DFT, with one adsorbate in a periodic slab's cell. A learned potential proposed the poses, r²SCAN+rVV10 relaxed the best, and the other functionals took its lowest structure, which they relaxed again on metals and left as it was elsewhere, so another form may be lower in them. Each value is for the lowest structure found in which the adsorbate stays whole, counted from the clean slab and the free adsorbate, and is negative for binding. A member that reacted in every start, or in effect in its lowest structure, is missing. Reactions weren't searched for and no barrier was calculated, so a member with no remark on a lower product may be only metastable too. Members can also differ in their cell, as each one's coverage shows, and unlike surfaces in their slab's thickness and in how fully they're ended."], "members": [{"member": "SiH4", "note": "0.7 per nm²; H bonded to the surface's Ga at 1.82 Å; counted from a metastable form of the clean slab; its class is unchecked against measurements", "r²SCAN+rVV10": -0.64, "rev-vdW-DF2": -0.53, "RPBE-D3": -0.43, "HSE06-D3": -0.62, "ωB97M-V": -0.59}, {"member": "SiH2Cl2", "note": "0.7 per nm²; Si bonded to the surface's F at 1.83 Å; counted from a metastable form of the clean slab; the search also met a lower product of a reaction, at -1.74 eV in r²SCAN+rVV10; its class is unchecked against measurements", "r²SCAN+rVV10": -0.9, "rev-vdW-DF2": -0.64, "RPBE-D3": -0.29, "HSE06-D3": -0.82, "ωB97M-V": -0.84}, {"member": "SiHCl3", "note": "0.7 per nm²; Si bonded to the surface's F at 1.77 Å; counted from a metastable form of the clean slab; the search also met a lower product of a reaction, at -1.67 eV in r²SCAN+rVV10; its class is unchecked against measurements", "r²SCAN+rVV10": -0.9, "rev-vdW-DF2": -0.63, "RPBE-D3": -0.29, "HSE06-D3": -0.83, "ωB97M-V": -0.83}, {"member": "SiCl4", "note": "0.7 per nm²; Si bonded to the surface's F at 1.81 Å; counted from a metastable form of the clean slab; the search also met a lower product of a reaction, at -1.71 eV in r²SCAN+rVV10; its class is unchecked against measurements", "r²SCAN+rVV10": -0.78, "rev-vdW-DF2": -0.53, "RPBE-D3": -0.16, "HSE06-D3": -0.72, "ωB97M-V": -0.73}], "agreement": {"margin": 0.05, "all methods": {"on_each_member's_sign": {"agree": 4, "disagree": 0}, "on_each_pair's_order": {"agree": 2, "disagree": 3, "too_close_to_tell": 1}}, "rev-vdW-DF2 against r²SCAN+rVV10": {"on_each_member's_sign": {"agree": 4, "disagree": 0}, "on_each_pair's_order": {"agree": 4, "disagree": 0, "too_close_to_tell": 2}, "mean_difference": 0.223, "mean_absolute_difference_as_percent_of_the_mean_size": 27.6, "mean_absolute_difference_in_changes_between_members_as_percent_of_their_mean_size": 54.4}, "RPBE-D3 against r²SCAN+rVV10": {"on_each_member's_sign": {"agree": 4, "disagree": 0}, "on_each_pair's_order": {"agree": 2, "disagree": 3, "too_close_to_tell": 1}, "mean_difference": 0.513, "mean_absolute_difference_as_percent_of_the_mean_size": 63.7, "mean_absolute_difference_in_changes_between_members_as_percent_of_their_mean_size": 136.7}, "HSE06-D3 against r²SCAN+rVV10": {"on_each_member's_sign": {"agree": 4, "disagree": 0}, "on_each_pair's_order": {"agree": 5, "disagree": 0, "too_close_to_tell": 1}, "mean_difference": 0.0575, "mean_absolute_difference_as_percent_of_the_mean_size": 7.1, "mean_absolute_difference_in_changes_between_members_as_percent_of_their_mean_size": 21.1}, "ωB97M-V against r²SCAN+rVV10": {"on_each_member's_sign": {"agree": 4, "disagree": 0}, "on_each_pair's_order": {"agree": 5, "disagree": 0, "too_close_to_tell": 1}, "mean_difference": 0.0575, "mean_absolute_difference_as_percent_of_the_mean_size": 7.1, "mean_absolute_difference_in_changes_between_members_as_percent_of_their_mean_size": 7.8}}}]}